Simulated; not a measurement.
{"property": "nucleation of a metal on a surface: a small cluster, flat against heaped", "metal": "Bi", "atoms": 2, "substrate": "θ-TaN(0001), with a full layer of NH in the places of the next N", "series": ["Bi clusters on θ-TaN(0001), with a full layer of NH in the places of the next N, by the number of atoms", "Clusters of 2 atoms on θ-TaN(0001), with a full layer of NH in the places of the next N, by the metal", "Clusters of 2 Bi atoms, by the substrate"], "slab": "The slab was cut from the bulk crystal, with 7 atomic layers, and Ta outermost on both sides before its top was covered. The lowest 3 are held at the bulk's places. Its cell has 108 atoms. θ-TaN has the structure of WC, and isn't the usual hexagonal phase, ε. Barrier films are mostly cubic or amorphous. The full, ordered layer is an idealised ending.", "method": "Plane-wave PAW DFT, with a dipole correction, a 3×3 k-mesh and 0.15 eV of Gaussian smearing, from which the energies are extrapolated to none. PBEsol (cutoff 510 eV) chose the structures. r²SCAN+rVV10 (510 eV) and RPBE (510 eV) relaxed those again wherever they give a value, with no wider search. All are on r²SCAN+rVV10's lattice. In the DFT code each final energy had a search for lower electronic states with collinear spins, which doesn't try every magnetic order. There is no spin–orbit, zero-point or thermal term, and no vibrations were calculated. The free atom is in each method's lowest state, which needn't be the real atom's.", "search": "The learned potentials PET-MAD-S v1.6.0 and PET-OMat-S v1.0.0 (with D3) and a third one relaxed 350 random, grown and altered starts, and any that split or came within 4.3 Å of its periodic image was dropped. PBEsol at 450 eV on a 2×2 k-mesh shifted off Γ began to relax 9 of their low structures, and went on with 5, of which 3 had the full settings. A potential also chose some of the relaxations' steps, but every structure here ends on DFT's own forces (at most 0.06 eV/Å, or 0.08 in the other relaxed methods).", "definitions": "A cluster is heaped if an atom sits on top of others, or stands over 1.2 Å above one and clearly further from the slab, so an upright one counts. Any other is called flat, and can be tilted, puckered or even three-dimensional. Either may be a saddle. One under which a bond of the slab has parted counts apart, as reacted. Reactions, alloying and defects weren't searched for. But for their difference, the energies are of the lower of flat and heaped, and a positive binding is a gain.", "known_errors": "This method missed our own marks against measurements. In r²SCAN+rVV10, dimers' binding on metals had a median error of 47% (0.09 eV; always guessing the measured median gives 34%), too strong in 6 of 14, with the right sign in 10 of 11 changes over 0.1 eV. Lone atoms' binding, nearly all on metals, had a median error of 26% (0.53 eV; always guessing the measured median gives 15%), too strong in 21 of 26, with the right sign in 48 of 62 changes over 0.1 eV. Whether the flat cluster of six is the lower gave the observed wetting in 50 of 59 pairs, and wrongly said 'wets' in 9 and 'does not wet' in 0, while guessing that metals alone are wetted gets 50. No nitride, silica or passivated face was among these. A search of twice the effort from another seed, on 25 random pairs of this sort, ended over 0.1 eV lower for 8 of 129 structures and as much higher for 1 (by at most 1.2 eV, or 11% of that one's binding against free atoms). It found 6 forms that the first hadn't, and missed 3. With a denser mesh (and a metal one layer thicker) or a wider sheet, the binding per atom of 12 clusters of four against free atoms moved by at most 0.09 eV (2%). Heaped less flat moved by at most 0.11 eV (10% of its mean size), but for one case whose new search missed the lowest heap, by 2.0 eV.", "doubts": ["Some of these results are doubtful; see the notes after them."], "energies_eV": {"heaped less flat, for the whole cluster (positive if flat is lower)": {"PBEsol": 0.1, "r²SCAN+rVV10": 0.19, "RPBE": 0.02}, "binding per atom, against lone adatoms": {"PBEsol": 0.9, "r²SCAN+rVV10": 0.96, "RPBE": 1.19}, "binding of the last atom, against a lone adatom": {"PBEsol": 1.81, "r²SCAN+rVV10": 1.92, "RPBE": 2.38}, "binding per atom, against free atoms": {"PBEsol": 1.69, "r²SCAN+rVV10": 1.39, "RPBE": 1.25}}, "agreement_on_the_sign": {"heaped less flat, for the whole cluster (positive if flat is lower)": "too close to tell, as a value is within 0.05 eV of zero", "binding per atom, against lone adatoms": "all 3 methods agree"}, "structures_in_PBEsol": {"surface_cell_ang": [[10.15, 0.0], [-5.07, 8.79]], "flat": {"shape": "a line", "raised_atoms": 0, "distances_between_neighbours_ang": [2.66], "each_atom's_nearest_in_the_slab_ang": ["H 2.71", "H 2.91, H 3.00, H 3.06"], "heights_over_the_clean_slab's_highest_atom_but_H_ang": [3.61, 3.5], "largest_move_of_a_slab_atom_but_H_ang": 0.01, "bader_charge_e": -0.09, "atoms'_Hirshfeld_moments_muB": [0.0, 0.0], "moment_of_the_cell_muB": 0.0, "work_function_eV": 3.71, "binding_within_the_cluster_lifted_off_and_frozen_eV": 3.08, "binding_of_that_frozen_cluster_to_the_slab_eV": 0.31, "distance_to_its_periodic_image_ang": 7.5, "atoms_from_its_middle_ang": ["Bi 0.59 1.19 0.05", "Bi -0.59 -1.19 -0.05"], "nearest_slab_atoms_ang": ["H 1.20 1.79 -2.52", "H -1.30 -2.56 -2.53", "H -1.27 0.35 -2.54", "H 1.19 -1.07 -2.53"]}, "heaped": {"shape": "a line", "raised_atoms": 1, "distances_between_neighbours_ang": [2.65], "each_atom's_nearest_in_the_slab_ang": ["H 5.10", "H 2.83, H 2.83, H 2.87"], "heights_over_the_clean_slab's_highest_atom_but_H_ang": [5.91, 3.31], "largest_move_of_a_slab_atom_but_H_ang": 0.01, "bader_charge_e": -0.09, "atoms'_Hirshfeld_moments_muB": [0.0, 0.0], "moment_of_the_cell_muB": 0.0, "work_function_eV": 3.67, "binding_within_the_cluster_lifted_off_and_frozen_eV": 3.08, "binding_of_that_frozen_cluster_to_the_slab_eV": 0.21, "distance_to_its_periodic_image_ang": 10.0, "atoms_from_its_middle_ang": ["Bi -0.14 -0.19 1.30", "Bi 0.14 0.19 -1.30"], "nearest_slab_atoms_ang": ["H -1.53 0.23 -3.59", "H 1.01 -1.23 -3.59", "H 1.01 1.70 -3.59"]}}, "lone_adatom": {"binding_against_the_free_atom_eV": {"PBEsol": 0.79, "r²SCAN+rVV10": 0.43, "RPBE": 0.06}, "in_PBEsol": {"each_atom's_nearest_in_the_slab_ang": ["N 2.27, N 2.27, H 2.58, H 2.58"], "heights_over_the_clean_slab's_highest_atom_but_H_ang": [1.88], "largest_move_of_a_slab_atom_but_H_ang": 0.17, "bader_charge_e": 0.59, "atoms'_Hirshfeld_moments_muB": [0.0], "moment_of_the_cell_muB": 0.0, "work_function_eV": 2.93}, "note": "It was searched both with and without a starting spin. RPBE took the other search's structure, which is lower there."}, "free_atom's_unpaired_electrons": {"PBEsol": 3.0, "r²SCAN+rVV10": 3.0, "RPBE": 3.0}, "clean_slab_in_PBEsol": {"work_function_eV": 2.85}, "notes_on_the_results": {"doubts": ["The lone adatom is only metastable. A separate search found one that stretches or opens a bond of the surface, and is more strongly bound by 0.33 eV in r²SCAN+rVV10 (43% of its binding) and 0.13 eV in RPBE (68% of its binding).", "The program questioned the state or energy of the lone adatom in r²SCAN+rVV10 (lower_energy_magnetic_state), the flat cluster in r²SCAN+rVV10 (lower_energy_magnetic_state), the heaped cluster in r²SCAN+rVV10 (lower_energy_magnetic_state) and the clean slab in r²SCAN+rVV10 (lower_energy_magnetic_state).", "The clean slab is magnetic in r²SCAN+rVV10, which may be an artefact, and the energies there include whatever of that magnetism the metal quenches."]}, "run_times": ["relaxations with a learned potential, and not DFT, 6 runs (109 to 110 atoms): 1 to 7 s each on one shared H100.", "search for a cluster's structures on the learned potential PET-MAD-S v1.6.0, 2 runs (109 to 110 atoms): 180 to 469 s each on 8 vCPUs (AMD EPYC, Intel Xeon).", "search for a cluster's structures on the learned potential PET-OMat-S v1.0.0, 2 runs (109 to 110 atoms): 181 to 483 s each on 8 vCPUs (AMD EPYC).", "PBEsol points of a first look at a cluster, in the DFT code, 5 runs (109 to 110 atoms): 105 to 276 s each on 8 vCPUs (AMD EPYC 9755, Intel Xeon).", "PBEsol points of a first look at a cluster (first steps chosen on PET-MAD-S v1.6.0, corrected to them), in the DFT code, 6 runs (109 to 110 atoms): 109 to 353 s each on 8 vCPUs (AMD EPYC, AMD EPYC 9755, Intel Xeon).", "PBEsol points of a first look at a cluster (first steps chosen on PET-OMat-S v1.0.0, corrected to them), in the DFT code, 5 runs (109 to 110 atoms): 141 to 355 s each on 8 vCPUs (AMD EPYC, AMD EPYC 9755, Intel Xeon).", "PBEsol points that relax a cluster (first steps chosen on PET-MAD-S v1.6.0, corrected to them), in the DFT code, 2 runs (109 to 110 atoms): 140 to 398 s each on 8 vCPUs (AMD EPYC, AMD EPYC 9755).", "PBEsol points that relax a cluster, with the search for lower states (first steps chosen on PET-MAD-S v1.6.0, corrected to them), in the DFT code, 4 runs (109 to 110 atoms): 384 to 636 s each on 32 vCPUs (AMD EPYC, AMD EPYC 9755, Intel Xeon).", "PBEsol points that relax a cluster, with the search for lower states, in the DFT code, 2 runs (109 to 110 atoms): 307 to 987 s each on 32 vCPUs (AMD EPYC, Intel Xeon).", "r²SCAN+rVV10 points that relax a cluster, with the search for lower states (first steps chosen on PET-MAD-S v1.6.0, corrected to them), in the DFT code, 2 runs (109 to 110 atoms): 1,503 to 5,148 s each on 32 vCPUs (AMD EPYC, AMD EPYC 9755).", "RPBE points that relax a cluster, with the search for lower states (first steps chosen on PET-MAD-S v1.6.0, corrected to them), in the DFT code, 2 runs (109 to 110 atoms): 908 to 1,034 s each on 32 vCPUs (AMD EPYC, Intel Xeon).", "PBEsol single points of a cluster lifted off its slab, with the search for lower states, in the DFT code, 2 runs (2 atoms): 19 to 38 s each on 8 vCPUs (AMD EPYC, Intel Xeon).", "r²SCAN+rVV10 points that relax a cluster, with the search for lower states, in the DFT code, 2 runs (109 to 110 atoms): 2,425 to 2,493 s each on 32 vCPUs (AMD EPYC).", "RPBE points that relax a cluster, with the search for lower states, in the DFT code, 2 runs (109 to 110 atoms): 815 to 1,008 s each on 32 vCPUs (Intel Xeon).", "r²SCAN+rVV10 relaxation of a clean slab (108 atoms): 5,467 s on 16 vCPUs (AMD EPYC).", "PBEsol relaxation of a clean slab, 2 runs (108 atoms): 94 to 536 s each on 16 vCPUs (AMD EPYC).", "test of whether clusters break a slab's bonds, on the learned potential PET-MAD-S v1.6.0 (112 atoms): 223 s on 4 vCPUs (AMD EPYC).", "test of whether clusters break a slab's bonds, on the learned potential PET-OMat-S v1.0.0 (112 atoms): 149 s on 4 vCPUs (AMD EPYC).", "drawing of a cluster's random starts, 8 runs (109 to 112 atoms): 3 to 5 s each on 4 vCPUs (AMD EPYC, Intel Xeon).", "PBEsol points that relax a cluster, in the DFT code, 2 runs (109 atoms): 149 to 903 s each on 8 vCPUs (AMD EPYC 9755, Intel Xeon).", "PBEsol points that relax a cluster (first steps chosen on PET-OMat-S v1.0.0, corrected to them), in the DFT code (109 atoms): 669 s on 8 vCPUs (AMD EPYC 9755).", "RPBE relaxation of a clean slab, 2 runs (108 atoms): 120 to 1,288 s each on 16 vCPUs (AMD EPYC).", "PBEsol points of a first look at a cluster, in the DFT code, 2 runs (109 atoms): 149 to 286 s each on 16 vCPUs (AMD EPYC, Intel Xeon).", "PBEsol points of a first look at a cluster (first steps chosen on PET-MAD-S v1.6.0, corrected to them), in the DFT code, 2 runs (109 atoms): 127 to 221 s each on 16 vCPUs (Intel Xeon).", "PBEsol points of a first look at a cluster (first steps chosen on PET-OMat-S v1.0.0, corrected to them), in the DFT code, 3 runs (109 atoms): 127 to 234 s each on 16 vCPUs (AMD EPYC, Intel Xeon).", "PBEsol points that relax a cluster (first steps chosen on PET-MAD-S v1.6.0, corrected to them), in the DFT code (109 atoms): 119 s on 16 vCPUs (AMD EPYC).", "PBEsol points that relax a cluster (first steps chosen on PET-OMat-S v1.0.0, corrected to them), in the DFT code (109 atoms): 93 s on 16 vCPUs (AMD EPYC).", "PBEsol single point of a clean slab, with the search for lower states, in the DFT code (108 atoms): 505 s on 16 vCPUs (AMD EPYC).", "PBEsol states of a free atom in the DFT code (1 atoms): 16 s on 8 vCPUs (AMD EPYC).", "r²SCAN+rVV10 single point of a clean slab, with the search for lower states, in the DFT code (108 atoms): 3,111 s on 16 vCPUs (AMD EPYC).", "r²SCAN+rVV10 states of a free atom in the DFT code (1 atoms): 66 s on 8 vCPUs (AMD EPYC).", "RPBE single point of a clean slab, with the search for lower states, in the DFT code (108 atoms): 939 s on 16 vCPUs (AMD EPYC).", "RPBE states of a free atom in the DFT code (1 atoms): 24 s on 8 vCPUs (AMD EPYC)."]}